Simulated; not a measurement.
{"series": "Thermal ALD on ZrSi₂(021) from ZrBr4", "what_changes": "the co-reactant", "about": "These values are gathered from the members' own records, and the series may have further members that aren't given here. A pair of members is compared in the methods that have both. The methods disagree on it if two put it in opposite orders, each by more than any stated margin, and it's otherwise too close to tell if one is within that margin. Signs are counted likewise. A percentage is null where the mean size is within the margin. Agreement between methods doesn't show that they're right.", "quantities": [{"quantity": "the lowest temperature at which the film grows, limited or not, in K", "methods_and_checks": ["Our own mean-field simulations of thermal ALD on one face of the film, every 25 °C from 50 to 650 °C, with rate constants from plane-wave DFT: rev-vdW-DF2's structures and vibrations, and each functional's single points. Doses are 10 Pa of the precursor for 2 s and 100 Pa of each co-reactant for 10 s. optB88-vdW is close kin to rev-vdW-DF2, and RPBE has no dispersion, which can give a molecule a false barrier to landing. The model has only the film's own surface and buries free carbon only where a quantity says so, so it can miss the decomposition that ends a real window. It assumes that by-products never return, so that an uphill cycle can run, that a dose of Si or B limits itself, and that just one layer of a compound film can react in a cycle, and mixes freely. It also assumes that H and a co-reactant's own species don't crowd the precursor's, though in DFT's layers they do. Many windows rest on that, so a note gives rev-vdW-DF2's value with shared crowding where it differs. Each cycle has its own list of steps, whose choice can change a carbon-bearing precursor's growth hundreds of times, and decide whether there is any. A full layer can jam, since a step's products need their whole size in it, which can give a false lack of growth. Growth can be very sensitive to those sizes: making one residue 7% smaller cut one cycle's a hundredfold, and giving fragments that differ only in H their own sizes, in place of one, moved some onsets by over 200 K, in several functionals alike. Growth counts as the film's where it's near its composition, the precursor doesn't go on depositing with its residues, and no one foreign solid stays favoured, with over one atom a nm² of its foreign elements on the face, through all the doses (in unlimited growth, the precursor's) of the last cycle, or of most of the last ones where they swing. One usually is after some dose, so a real film may be impure. Growth doesn't count as self-limited where a longer dose of the precursor, or of a co-reactant with Al or Zn, was found to raise the deposit steeply, to several layers. All four functionals put every checked deposition from a halide, a carbonyl or RuO4 too far uphill, by about half of its enthalpy's mean size, so a lack of growth, or etching, may be false even where they agree. This model missed our pass mark against published processes (70% of each outcome right, and temperatures within 50 K, better than guessing their median and 75% in order). So did an earlier version, whose cases guided its changes. It ran at its own doses, on flat faces, and is fitted to no case, but wasn't built blind to any. Growth counted, self-limited or not, at any temperature that the paper tried, unless one foreign solid stayed favoured. The figures are rev-vdW-DF2's. Its new cases are too few for a pass. Of 6 processes that grew the metal, it grew it in 3, but all of those are just old cases with one more dose. In 6 that grew an oxide or a nitride, it grew no metal, but nothing else either. For 7 precursors, its temperatures of decomposition were a mean 219 K from the published ones (42% of the absolute temperature; +162 K with its sign), or 120 K (23%; +40 K) if their carbon can become graphite, against 85 K for guessing their median. Many of the published ones are only upper bounds, and one is disputed. On the old cases, which are no test of the changes, it grew the metal in 19 of the 24 that did (RPBE in 4, and rev-vdW-DF2 in 2 if every adsorbate crowds every other), and wrongly in 3 of the 11 that didn't. It was off by 78 K (16%; +58 K) in 18 lowest reported temperatures of growth, against 47 K for guessing, and by 267 K (50%; +255 K) in 8 of decomposition, or 126 K (24%; +37 K) with graphite, against 86 K. Temperatures outside 50 to 650 °C count as those ends, and without graphite 9 of the 15 precursors didn't decompose below 650 °C. Most of the processes that grew the metal burn the ligands of Ru, Rh or Ir, and none confirms the model's growth from a chloride, or of a silicide or an aluminide. The model also missed our pass mark on published processes for Co, Cu, Ni, Pt, W and four nitrides, with no silicide or aluminide among them. They were listed beforehand, but the model was then changed after runs on closely related cycles, and a few weren't calculated. In rev-vdW-DF2 it grew the metal in 13 of 15 that did (7 if every adsorbate crowds every other, and 4 in RPBE), though two of those were only a Cu precursor's own decomposition. The count stayed at 13 until more of nitrogen's steps were added, which made it 14, but that came after these results had been seen, so the gain is no test. It grew the metal in just 2 of 12 more that had been set aside as poorer tests. It grew a conducting nitride in 2 of 10 that did, and only from 450 °C. Of 28 that gave an oxide, another nitride or nothing, it wrongly grew the conductor in 11 (4 with that crowding), and nothing in 14. With O₂ or O₃ as the only co-reactant, all 12 processes of Co, Cu, Ni and W really gave oxides, but it gave the metal in 7. It was off by a mean 122 K (23% of the absolute temperature; +89 K with its sign) in 11 lowest reported temperatures of growth, most of all on the nitrides, against 79 K for guessing their median. In 11 temperatures of decomposition, many only bounds and none on Cu or Ni, it was off by 264 K (51%; +264 K), or 135 K (26%; +84 K) with graphite, against 66 K. Those figures count as 650 °C the 2 that didn't grow below that, and the 7 that didn't decompose (1 with graphite)."], "members": [{"member": "Si2Cl6 and then H2", "note": "None up to 923 K in r²SCAN+rVV10, optB88-vdW and RPBE. With shared crowding, none. ", "rev-vdW-DF2": 798.0}, {"member": "Si2H6", "note": "None up to 923 K in RPBE. With shared crowding, 723 K. ", "rev-vdW-DF2": 648.0, "r²SCAN+rVV10": 723.0, "optB88-vdW": 648.0}, {"member": "Si3H8", "note": "None up to 923 K in RPBE. With shared crowding, 698 K. ", "rev-vdW-DF2": 648.0, "r²SCAN+rVV10": 723.0, "optB88-vdW": 648.0}, {"member": "SiCl4 and then H2", "note": "None up to 923 K in rev-vdW-DF2, r²SCAN+rVV10, optB88-vdW and RPBE."}, {"member": "SiH2Cl2", "note": "None up to 923 K in r²SCAN+rVV10, optB88-vdW and RPBE. With shared crowding, none. ", "rev-vdW-DF2": 898.0}, {"member": "SiH2I2", "note": "None up to 923 K in RPBE. With shared crowding, 898 K. ", "rev-vdW-DF2": 823.0, "r²SCAN+rVV10": 773.0, "optB88-vdW": 873.0}, {"member": "SiH3CH3", "note": "None up to 923 K in rev-vdW-DF2, r²SCAN+rVV10, optB88-vdW and RPBE. With shared crowding, 773 K. The cycles already deposit from 748 K in rev-vdW-DF2 (solid C), 873 K in r²SCAN+rVV10 (solid C) and 748 K in optB88-vdW (solid C), and only the favouring of that solid keeps this from counting. How much of it would form wasn't calculated. "}, {"member": "SiH3Cl", "note": "None up to 923 K in RPBE. With shared crowding, 823 K. ", "rev-vdW-DF2": 648.0, "r²SCAN+rVV10": 748.0, "optB88-vdW": 673.0}, {"member": "SiH3N(CH3)2", "note": "None up to 923 K in rev-vdW-DF2, r²SCAN+rVV10, optB88-vdW and RPBE. With shared crowding, 723 K. The cycles already deposit from 723 K in rev-vdW-DF2 (solid C), 823 K in r²SCAN+rVV10 (solid C) and 723 K in optB88-vdW (solid C), and only the favouring of that solid keeps this from counting. How much of it would form wasn't calculated. Near or below the simulated amounts of N*, DFT's layers rebuild the face or react, so their saturation is unsure, and a real face may go on reacting."}, {"member": "SiH4", "note": "None up to 923 K in RPBE. With shared crowding, 748 K. ", "rev-vdW-DF2": 648.0, "r²SCAN+rVV10": 723.0, "optB88-vdW": 648.0}, {"member": "SiH4 and then H2", "note": "None up to 923 K in RPBE. With shared crowding, 748 K. ", "rev-vdW-DF2": 648.0, "r²SCAN+rVV10": 723.0, "optB88-vdW": 648.0}, {"member": "SiHCl3 and then H2", "note": "None up to 923 K in rev-vdW-DF2, r²SCAN+rVV10, optB88-vdW and RPBE. In rev-vdW-DF2 at 375 °C a dose converts or removes nearly all of the main solid in the one layer within reach, so with a deeper reach it might go on. Near or below the simulated amounts of Cl*, DFT's layers rebuild the face or react, so their saturation is unsure, and a real face may go on reacting."}], "agreement": {"all methods": {"on_each_member's_sign": {"agree": 6, "disagree": 0}, "on_each_pair's_order": {"agree": 4, "disagree": 0, "too_close_to_tell": 11}}, "r²SCAN+rVV10 against rev-vdW-DF2": {"on_each_member's_sign": {"agree": 6, "disagree": 0}, "on_each_pair's_order": {"agree": 4, "disagree": 0, "too_close_to_tell": 11}, "mean_difference": 58.3, "mean_absolute_difference_as_percent_of_the_mean_size": 11.1, "mean_absolute_difference_in_changes_between_members_as_percent_of_their_mean_size": 85.7}, "optB88-vdW against rev-vdW-DF2": {"on_each_member's_sign": {"agree": 6, "disagree": 0}, "on_each_pair's_order": {"agree": 5, "disagree": 0, "too_close_to_tell": 10}, "mean_difference": 12.5, "mean_absolute_difference_as_percent_of_the_mean_size": 1.8, "mean_absolute_difference_in_changes_between_members_as_percent_of_their_mean_size": 37.1}}}, {"quantity": "the width of the film's window of self-limited growth up to 400 °C, in K (25 for each temperature in it)", "methods_and_checks": ["Our own mean-field simulations of thermal ALD on one face of the film, every 25 °C from 50 to 650 °C, with rate constants from plane-wave DFT: rev-vdW-DF2's structures and vibrations, and each functional's single points. Doses are 10 Pa of the precursor for 2 s and 100 Pa of each co-reactant for 10 s. optB88-vdW is close kin to rev-vdW-DF2, and RPBE has no dispersion, which can give a molecule a false barrier to landing. The model has only the film's own surface and buries free carbon only where a quantity says so, so it can miss the decomposition that ends a real window. It assumes that by-products never return, so that an uphill cycle can run, that a dose of Si or B limits itself, and that just one layer of a compound film can react in a cycle, and mixes freely. It also assumes that H and a co-reactant's own species don't crowd the precursor's, though in DFT's layers they do. Many windows rest on that, so a note gives rev-vdW-DF2's value with shared crowding where it differs. Each cycle has its own list of steps, whose choice can change a carbon-bearing precursor's growth hundreds of times, and decide whether there is any. A full layer can jam, since a step's products need their whole size in it, which can give a false lack of growth. Growth can be very sensitive to those sizes: making one residue 7% smaller cut one cycle's a hundredfold, and giving fragments that differ only in H their own sizes, in place of one, moved some onsets by over 200 K, in several functionals alike. Growth counts as the film's where it's near its composition, the precursor doesn't go on depositing with its residues, and no one foreign solid stays favoured, with over one atom a nm² of its foreign elements on the face, through all the doses (in unlimited growth, the precursor's) of the last cycle, or of most of the last ones where they swing. One usually is after some dose, so a real film may be impure. Growth doesn't count as self-limited where a longer dose of the precursor, or of a co-reactant with Al or Zn, was found to raise the deposit steeply, to several layers. All four functionals put every checked deposition from a halide, a carbonyl or RuO4 too far uphill, by about half of its enthalpy's mean size, so a lack of growth, or etching, may be false even where they agree. This model missed our pass mark against published processes (70% of each outcome right, and temperatures within 50 K, better than guessing their median and 75% in order). So did an earlier version, whose cases guided its changes. It ran at its own doses, on flat faces, and is fitted to no case, but wasn't built blind to any. Growth counted, self-limited or not, at any temperature that the paper tried, unless one foreign solid stayed favoured. The figures are rev-vdW-DF2's. Its new cases are too few for a pass. Of 6 processes that grew the metal, it grew it in 3, but all of those are just old cases with one more dose. In 6 that grew an oxide or a nitride, it grew no metal, but nothing else either. For 7 precursors, its temperatures of decomposition were a mean 219 K from the published ones (42% of the absolute temperature; +162 K with its sign), or 120 K (23%; +40 K) if their carbon can become graphite, against 85 K for guessing their median. Many of the published ones are only upper bounds, and one is disputed. On the old cases, which are no test of the changes, it grew the metal in 19 of the 24 that did (RPBE in 4, and rev-vdW-DF2 in 2 if every adsorbate crowds every other), and wrongly in 3 of the 11 that didn't. It was off by 78 K (16%; +58 K) in 18 lowest reported temperatures of growth, against 47 K for guessing, and by 267 K (50%; +255 K) in 8 of decomposition, or 126 K (24%; +37 K) with graphite, against 86 K. Temperatures outside 50 to 650 °C count as those ends, and without graphite 9 of the 15 precursors didn't decompose below 650 °C. Most of the processes that grew the metal burn the ligands of Ru, Rh or Ir, and none confirms the model's growth from a chloride, or of a silicide or an aluminide. The model also missed our pass mark on published processes for Co, Cu, Ni, Pt, W and four nitrides, with no silicide or aluminide among them. They were listed beforehand, but the model was then changed after runs on closely related cycles, and a few weren't calculated. In rev-vdW-DF2 it grew the metal in 13 of 15 that did (7 if every adsorbate crowds every other, and 4 in RPBE), though two of those were only a Cu precursor's own decomposition. The count stayed at 13 until more of nitrogen's steps were added, which made it 14, but that came after these results had been seen, so the gain is no test. It grew the metal in just 2 of 12 more that had been set aside as poorer tests. It grew a conducting nitride in 2 of 10 that did, and only from 450 °C. Of 28 that gave an oxide, another nitride or nothing, it wrongly grew the conductor in 11 (4 with that crowding), and nothing in 14. With O₂ or O₃ as the only co-reactant, all 12 processes of Co, Cu, Ni and W really gave oxides, but it gave the metal in 7. It was off by a mean 122 K (23% of the absolute temperature; +89 K with its sign) in 11 lowest reported temperatures of growth, most of all on the nitrides, against 79 K for guessing their median. In 11 temperatures of decomposition, many only bounds and none on Cu or Ni, it was off by 264 K (51%; +264 K), or 135 K (26%; +84 K) with graphite, against 66 K. Those figures count as 650 °C the 2 that didn't grow below that, and the 7 that didn't decompose (1 with graphite)."], "members": [{"member": "Si2Cl6 and then H2", "rev-vdW-DF2": 0.0, "r²SCAN+rVV10": 0.0, "optB88-vdW": 0.0, "RPBE": 0.0}, {"member": "Si2H6", "note": "With shared crowding, 0 K. ", "r²SCAN+rVV10": 0.0, "RPBE": 0.0}, {"member": "Si3H8", "note": "With shared crowding, 0 K. ", "r²SCAN+rVV10": 0.0, "RPBE": 0.0}, {"member": "SiCl4 and then H2", "rev-vdW-DF2": 0.0, "r²SCAN+rVV10": 0.0, "optB88-vdW": 0.0, "RPBE": 0.0}, {"member": "SiH2Cl2", "rev-vdW-DF2": 0.0, "r²SCAN+rVV10": 0.0, "optB88-vdW": 0.0, "RPBE": 0.0}, {"member": "SiH2I2", "rev-vdW-DF2": 0.0, "r²SCAN+rVV10": 0.0, "optB88-vdW": 0.0, "RPBE": 0.0}, {"member": "SiH3CH3", "rev-vdW-DF2": 0.0, "r²SCAN+rVV10": 0.0, "optB88-vdW": 0.0, "RPBE": 0.0}, {"member": "SiH3Cl", "note": "With shared crowding, 0 K. ", "r²SCAN+rVV10": 0.0, "RPBE": 0.0}, {"member": "SiH3N(CH3)2", "note": "Near or below the simulated amounts of N*, DFT's layers rebuild the face or react, so their saturation is unsure, and a real face may go on reacting.", "rev-vdW-DF2": 0.0, "r²SCAN+rVV10": 0.0, "optB88-vdW": 0.0, "RPBE": 0.0}, {"member": "SiH4", "note": "With shared crowding, 0 K. ", "r²SCAN+rVV10": 0.0, "RPBE": 0.0}, {"member": "SiH4 and then H2", "note": "With shared crowding, 0 K. ", "r²SCAN+rVV10": 0.0, "RPBE": 0.0}, {"member": "SiHCl3 and then H2", "note": "In rev-vdW-DF2 at 375 °C a dose converts or removes nearly all of the main solid in the one layer within reach, so with a deeper reach it might go on. Near or below the simulated amounts of Cl*, DFT's layers rebuild the face or react, so their saturation is unsure, and a real face may go on reacting.", "rev-vdW-DF2": 0.0, "r²SCAN+rVV10": 0.0, "optB88-vdW": 0.0, "RPBE": 0.0}]}]}